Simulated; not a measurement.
{"series": "Pairs of Ge on a site of Zr with a defect on a site of Zr in monoclinic ZrO2, at the charge -1", "what_changes": "the partner", "about": "These values are gathered from the members' own records, and the series may have further members that aren't given here. A pair of members is compared in the methods that have both. The methods disagree on it if two put it in opposite orders, each by more than any stated margin, and it's otherwise too close to tell if one is within that margin. Signs are counted likewise. A percentage is null where the mean size is within the margin. Agreement between methods doesn't show that they're right.", "quantities": [{"quantity": "the relaxation volume with the Fermi level tied to the valence band's edge, in Å³", "methods_and_checks": ["Plane-wave PAW DFT, from supercells' stresses, with each method on its own lattice. Against measurements, and as a share of their mean size, HSE06 missed the volumes of 12 dopants in Si, Ge, GaAs and diamond by 20% on average, the pressure shifts of 16 levels in Si, Ge, GaAs and InP by 19%, and the traceless dipoles of 6 defects in Si and diamond by 26%, with every clear sign right. Most of those levels' shifts are largely the band's own. No other host was checked, and so no oxide or nitride."], "members": [{"member": "Al on a site of Zr", "HSE06": -5.9, "DD-r²SCAN": -3.4, "r²SCAN": -3.3}, {"member": "Ga on a site of Zr", "HSE06": -4.6, "DD-r²SCAN": -2.7, "r²SCAN": -2.6}, {"member": "La on a site of Zr", "HSE06": 8.6, "DD-r²SCAN": 10.3, "r²SCAN": 10.5}, {"member": "Nb on a site of Zr", "HSE06": 3.9, "DD-r²SCAN": 6.1, "r²SCAN": 5.8}, {"member": "Ta on a site of Zr", "HSE06": 3.3, "DD-r²SCAN": 4.8, "r²SCAN": 4.4}, {"member": "Y on a site of Zr", "HSE06": 2.2, "DD-r²SCAN": 4.0, "r²SCAN": 4.1}], "agreement": {"margin": 0.7, "all methods": {"on_each_member's_sign": {"agree": 6, "disagree": 0}, "on_each_pair's_order": {"agree": 12, "disagree": 0, "too_close_to_tell": 3}}, "DD-r²SCAN against HSE06": {"on_each_member's_sign": {"agree": 6, "disagree": 0}, "on_each_pair's_order": {"agree": 13, "disagree": 0, "too_close_to_tell": 2}, "mean_difference": 1.93, "mean_absolute_difference_as_percent_of_the_mean_size": 40.7, "mean_absolute_difference_in_changes_between_members_as_percent_of_their_mean_size": 6.7}, "r²SCAN against HSE06": {"on_each_member's_sign": {"agree": 6, "disagree": 0}, "on_each_pair's_order": {"agree": 12, "disagree": 0, "too_close_to_tell": 3}, "mean_difference": 1.9, "mean_absolute_difference_as_percent_of_the_mean_size": 40.0, "mean_absolute_difference_in_changes_between_members_as_percent_of_their_mean_size": 7.9}}}]}